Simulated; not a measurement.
{"formula": "BaV2O2F8", "space_group": "P-1", "property": "infrared spectrum", "method": {"name": "r²SCAN+rVV10, from the harmonic vibrations at Γ and the Born charges, with the response to a field in r²SCAN", "program": "dft", "known_error": "In our tests of r²SCAN on 200 measured infrared and Raman lines of 41 crystals, half of the frequencies were within 1.6% and nine in ten within 7%, soft ones worst, but no intensity was compared with a measurement."}, "notes": ["By symmetry, the optical modes are 18Ag, seen in Raman spectra alone; and 18Au, seen in infrared spectra alone.", "Only a few kinds of bond are examined in naming a mode's motion, so it may also stretch others.", "The lines are at their harmonic, transverse frequencies. Stability away from Γ wasn't calculated. Intensities are areas, averaged over directions and for a mole of the formula as it's written. A relative one has the largest as 100, and is null where symmetry forbids the line. Only the main shares of the kinetic energy are given.", "The remaining notes are on the crystal's structure and ground state.", "In our tests on thirteen oxides of pentavalent V, the gap in r²SCAN was from 13% narrower than the measured one to 30% wider, and more often wider."], "caution": "Some of these results are doubtful; see the notes after them.", "structure": {"cell": {"a": 4.838, "b": 5.926, "c": 6.603, "alpha": 107.63, "beta": 107.34, "gamma": 93.85}, "sites": [["Ba", "1a", 0, 0, 0], ["V", "2i", 0.3256, 0.3494, 0.7151], ["O", "2i", 0.3539, 0.2678, 0.4745], ["F", "2i", -0.0325, 0.2023, 0.6722], ["F", "2i", 0.1896, 0.626, 0.7365], ["F", "2i", 0.3119, 0.4667, 0.0977], ["F", "2i", 0.5414, 0.8891, 0.1761]], "relaxed_in": "r²SCAN+rVV10", "starting_structure": "a guess, made by putting other elements into another crystal's structure, and relaxing or resizing it with learned potentials"}, "values": {"infrared_active_lines": 18, "strongest_line_cm-1": 634, "its_intensity_km_per_mol": 1194, "total_intensity_km_per_mol": 4519, "highest_polar_longitudinal_frequency_cm-1": 1122, "lines": [{"frequency_cm-1": 87, "symmetry": "Au", "relative_intensity": 6, "raman_active": false, "kinetic_energy": "Ba 56%, F 30%"}, {"frequency_cm-1": 96, "symmetry": "Au", "relative_intensity": 10, "raman_active": false, "kinetic_energy": "Ba 63%, F 26%"}, {"frequency_cm-1": 109, "symmetry": "Ag", "relative_intensity": null, "raman_active": true, "kinetic_energy": "F 47%, V 34%, O 19%"}, {"frequency_cm-1": 111, "symmetry": "Au", "relative_intensity": 10, "raman_active": false, "kinetic_energy": "Ba 58%, F 30%"}, {"frequency_cm-1": 120, "symmetry": "Ag", "relative_intensity": null, "raman_active": true, "kinetic_energy": "F 56%, V 28%, O 15%"}, {"frequency_cm-1": 128, "symmetry": "Ag", "relative_intensity": null, "raman_active": true, "kinetic_energy": "F 90%"}, {"frequency_cm-1": 145, "symmetry": "Au", "relative_intensity": 2, "raman_active": false, "kinetic_energy": "F 73%, Ba 17%"}, {"frequency_cm-1": 153, "symmetry": "Ag", "relative_intensity": null, "raman_active": true, "kinetic_energy": "F 42%, V 37%, O 21%", "motion": "shifts VO groups"}, {"frequency_cm-1": 154, "symmetry": "Au", "relative_intensity": 2, "raman_active": false, "kinetic_energy": "F 64%, O 30%"}, {"frequency_cm-1": 169, "symmetry": "Au", "relative_intensity": 3, "raman_active": false, "kinetic_energy": "F 74%, O 24%"}, {"frequency_cm-1": 173, "symmetry": "Ag", "relative_intensity": null, "raman_active": true, "kinetic_energy": "F 82%"}, {"frequency_cm-1": 185, "symmetry": "Ag", "relative_intensity": null, "raman_active": true, "kinetic_energy": "F 75%"}, {"frequency_cm-1": 214, "symmetry": "Au", "relative_intensity": 1, "raman_active": false, "kinetic_energy": "F 94%"}, {"frequency_cm-1": 217, "symmetry": "Ag", "relative_intensity": null, "raman_active": true, "kinetic_energy": "F 95%"}, {"frequency_cm-1": 246, "symmetry": "Au", "relative_intensity": 10, "raman_active": false, "kinetic_energy": "F 75%"}, {"frequency_cm-1": 250, "symmetry": "Ag", "relative_intensity": null, "raman_active": true, "kinetic_energy": "F 73%, O 17%"}, {"frequency_cm-1": 269, "symmetry": "Ag", "relative_intensity": null, "raman_active": true, "kinetic_energy": "F 72%, O 16%"}, {"frequency_cm-1": 282, "symmetry": "Au", "relative_intensity": 7, "raman_active": false, "kinetic_energy": "F 70%, V 23%"}, {"frequency_cm-1": 309, "symmetry": "Au", "relative_intensity": 5, "raman_active": false, "kinetic_energy": "F 66%, O 28%"}, {"frequency_cm-1": 325, "symmetry": "Au", "relative_intensity": 3, "raman_active": false, "kinetic_energy": "F 44%, O 41%", "motion": "turns VO groups"}, {"frequency_cm-1": 331, "symmetry": "Ag", "relative_intensity": null, "raman_active": true, "kinetic_energy": "F 57%, O 35%"}, {"frequency_cm-1": 336, "symmetry": "Au", "relative_intensity": 5, "raman_active": false, "kinetic_energy": "F 44%, O 36%, V 19%"}, {"frequency_cm-1": 342, "symmetry": "Ag", "relative_intensity": null, "raman_active": true, "kinetic_energy": "F 54%, O 40%"}, {"frequency_cm-1": 346, "symmetry": "Ag", "relative_intensity": null, "raman_active": true, "kinetic_energy": "F 69%, V 15%, O 15%"}, {"frequency_cm-1": 356, "symmetry": "Au", "relative_intensity": 2, "raman_active": false, "kinetic_energy": "F 93%"}, {"frequency_cm-1": 364, "symmetry": "Ag", "relative_intensity": null, "raman_active": true, "kinetic_energy": "F 83%"}, {"frequency_cm-1": 469, "symmetry": "Au", "relative_intensity": 9, "raman_active": false, "kinetic_energy": "F 96%", "motion": "stretches V–F"}, {"frequency_cm-1": 492, "symmetry": "Ag", "relative_intensity": null, "raman_active": true, "kinetic_energy": "F 98%", "motion": "stretches V–F"}, {"frequency_cm-1": 574, "symmetry": "Au", "relative_intensity": 87, "raman_active": false, "kinetic_energy": "F 69%, V 31%", "motion": "stretches V–F"}, {"frequency_cm-1": 592, "symmetry": "Ag", "relative_intensity": null, "raman_active": true, "kinetic_energy": "F 67%, V 31%", "motion": "stretches V–F"}, {"frequency_cm-1": 634, "symmetry": "Au", "relative_intensity": 100, "raman_active": false, "kinetic_energy": "F 61%, V 39%", "motion": "stretches V–F"}, {"frequency_cm-1": 634, "symmetry": "Ag", "relative_intensity": null, "raman_active": true, "kinetic_energy": "F 65%, V 34%", "motion": "stretches V–F"}, {"frequency_cm-1": 649, "symmetry": "Ag", "relative_intensity": null, "raman_active": true, "kinetic_energy": "F 76%, V 23%", "motion": "stretches V–F"}, {"frequency_cm-1": 650, "symmetry": "Au", "relative_intensity": 42, "raman_active": false, "kinetic_energy": "F 82%, V 17%", "motion": "stretches V–F"}, {"frequency_cm-1": 1076, "symmetry": "Au", "relative_intensity": 76, "raman_active": false, "kinetic_energy": "O 75%, V 25%", "motion": "stretches V–O"}, {"frequency_cm-1": 1086, "symmetry": "Ag", "relative_intensity": null, "raman_active": true, "kinetic_energy": "O 73%, V 26%", "motion": "stretches V–O"}]}, "ground_state": {"method": "r²SCAN+rVV10", "program": "dft", "energy_above_hull_meV_per_atom": 0, "magnetic_order": "none"}, "notes_on_the_results": {"notes": ["The second strongest line, at 574 cm⁻¹, is 87% as strong as the strongest, so a small error could make them change places.", "The Born charges, as means over directions and each element's atoms, are 3.03 for Ba, 3.88 for V, −1.00 for O and −1.10 for F. A line's dipole needn't follow from the mean Born charges, since their principal values run from −2.06 to −0.44 for O and from −2.08 to −0.48 for F.", "The remaining notes are on the crystal's structure and ground state.", "The crystal's strongest bonds, judged by their lengths, formed layers before its relaxation, and now form a three-dimensional network."]}, "run_times": {"this_property": ["r²SCAN+rVV10 finite-difference Γ-point phonons with their ground state (13 atoms, 48 k-points): 86 s on 16 vCPUs (Intel Xeon).", "r²SCAN DFPT permittivity and Born charges with their ground state (13 atoms, 48 k-points, further k-points of its own for the field's response): 16 s on 16 vCPUs (AMD EPYC).", "Together these used 27 vCPU-minutes."]}}